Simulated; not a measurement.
{"series": "Adsorption of the compounds MMe3 on Co(0001), with a full layer of H in fcc hollows", "what_changes": "the central atom M", "about": "These values are gathered from the members' own records, and the series may have further members that aren't given here. A pair of members is compared in the methods that have both. The methods disagree on it if two put it in opposite orders, each by more than any stated margin, and it's otherwise too close to tell if one is within that margin. Signs are counted likewise. A percentage is null where the mean size is within the margin. Agreement between methods doesn't show that they're right.", "quantities": [{"quantity": "adsorption energy, in eV", "methods_and_checks": ["Plane-wave PAW DFT, with one adsorbate in a periodic slab's cell. A learned potential proposed the poses, r²SCAN+rVV10 relaxed the best, and the other functionals took its lowest structure, which they relaxed again on metals and left as it was elsewhere, so another form may be lower in them. Each value is for the lowest structure found in which the adsorbate stays whole, counted from the clean slab and the free adsorbate, and is negative for binding. A member that reacted in every start, or in effect in its lowest structure, is missing. Reactions weren't searched for and no barrier was calculated, so a member with no remark on a lower product may be only metastable too. Members can also differ in their cell, as each one's coverage shows, and unlike surfaces in their slab's thickness and in how fully they're ended."], "members": [{"member": "AlMe3", "note": "1.2 per nm²; no bond to the surface; counted from the monomer, though its vapour can be largely dimers; its class is unchecked against measurements", "r²SCAN+rVV10": -0.59, "rev-vdW-DF2": -0.5, "vdW-DF2": -0.47}, {"member": "GaMe3", "note": "1.2 per nm²; no bond to the surface; its class is unchecked against measurements", "r²SCAN+rVV10": -0.57, "rev-vdW-DF2": -0.48, "vdW-DF2": -0.47}, {"member": "InMe3", "note": "1.2 per nm²; no bond to the surface; its class is unchecked against measurements", "r²SCAN+rVV10": -0.68, "rev-vdW-DF2": -0.56, "vdW-DF2": -0.53}], "agreement": {"margin": 0.05, "rev-vdW-DF2 against r²SCAN+rVV10": {"on_each_member's_sign": {"agree": 3, "disagree": 0}, "on_each_pair's_order": {"agree": 2, "disagree": 0, "too_close_to_tell": 1}, "mean_difference": 0.1, "mean_absolute_difference_as_percent_of_the_mean_size": 16.3, "mean_absolute_difference_in_changes_between_members_as_percent_of_their_mean_size": 27.3}, "vdW-DF2 against r²SCAN+rVV10": {"on_each_member's_sign": {"agree": 3, "disagree": 0}, "on_each_pair's_order": {"agree": 2, "disagree": 0, "too_close_to_tell": 1}, "mean_difference": 0.123, "mean_absolute_difference_as_percent_of_the_mean_size": 20.1, "mean_absolute_difference_in_changes_between_members_as_percent_of_their_mean_size": 45.5}}}]}